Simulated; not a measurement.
{"formula": "Y2Pt4CuAs3", "space_group": "P-4m2", "property": "plasma frequency and Fermi velocity", "method": {"name": "r²SCAN", "program": "The DFT code and BoltzTraP2 26.3.1", "known_error": "In our tests on 28 metals, its plasma frequencies missed the measured ones by 13% in the median and were mostly too high, most of all in the magnets Fe and FeSn, at 1.7 and 2.6 times the measured."}, "notes": ["BoltzTraP2 interpolated the bands from 288 irreducible k-points. The sums over the Fermi surface are at 300 K, without spin–orbit coupling. The plasma frequency is Drude's, unscreened. All electrons are taken to have one mean free path λ, which isn't calculated. Correlations that make electrons heavier are left out."], "values": {"plasma_frequency_eV": 3.63, "rms_fermi_velocity_1e5_m_per_s": 4.44, "resistivity_times_mean_free_path_1e-16_ohm_m2": 18.1, "lowest_plasma_frequency_eV": 2.7, "highest_plasma_frequency_eV": 4.01, "resistivity_times_mean_free_path_along_best_axis_1e-16_ohm_m2": 15.2, "resistivity_times_mean_free_path_along_worst_axis_1e-16_ohm_m2": 29.3}, "structure": {"cell": {"a": 4.274, "c": 10.022}, "sites": [["Y", "2g", 0, 0.5, 0.2464], ["Pt", "1a", 0, 0, 0], ["Pt", "1b", 0.5, 0.5, 0], ["Pt", "2g", 0, 0.5, 0.6256], ["Cu", "1c", 0.5, 0.5, 0.5], ["As", "1d", 0, 0, 0.5], ["As", "2g", 0, 0.5, 0.8634]], "relaxed_in": "r²SCAN", "starting_structure": "a guess, made by putting other elements into a known structure and scaling its cell"}, "ground_state": {"method": "r²SCAN", "program": "dft", "energy_above_hull_meV_per_atom": 150, "magnetic_order": "none"}, "notes_on_the_results": {"notes": ["The plasma frequency is 4.01 eV in the ab plane and 2.70 along c, with a root mean square of 3.63. On their own k-mesh, these sums have 0.47 states per eV and atom at the Fermi level.", "The resistivity times λ is 15.2 × 10⁻¹⁶ Ω m² in the ab plane and 29.3 along c, with a harmonic mean of 18.1."]}, "run_times": {"this_property": ["r²SCAN single point with band energies (10 atoms, 256 k-points, bands at 50 k-points): 27 s on 4 vCPUs (AMD EPYC).", "r²SCAN single point with band energies, 4 runs (10 atoms, 256 k-points): from 14 s (bands at 126 k-points) to 29 s (bands at 320 k-points) on 16 vCPUs (AMD EPYC), summing to 91 s.", "BoltzTraP2, band interpolation and Boltzmann transport, 3 runs (10 atoms, 6 bands): from 3 s (50 irreducible k-points) to 4 s (126 irreducible k-points) on 4 vCPUs (AMD EPYC), summing to 10 s.", "Together these used 27 vCPU-minutes."]}}